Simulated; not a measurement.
{"formula": "LuTa6Cl18", "space_group": "R-3", "property": "band gap", "method": {"name": "HSE06, without phonons or spin–orbit coupling, but for the values that name the coupling", "program": "dft", "known_error": "We have no test on such magnets, and in our tests on 44 magnetic insulators of 3d metals HSE06 missed the measured gap by 0.7 eV on average."}, "notes": ["Whether the gap is direct is judged in the zone of the magnetic cell, which is twice as large as the crystal's primitive cell and folds its bands.", "That is with the moments along c, and is only an estimate, since a magnet's band edges may be other states in the two methods.", "The remaining notes are on the crystal's structure and ground state.", "r²SCAN+rVV10 can choose the wrong magnetic order, or give one to a crystal that really has none."], "caution": "The crystal's structure or ground state is in some doubt; see the notes after the results.", "values": {"band_gap_eV": 0.68, "gap_type": "indirect", "least_direct_gap_eV": 0.71, "band_gap_with_spin_orbit_eV": 0.68}, "structure": {"cell": {"a": 9.197, "c": 25.087}, "sites": [["Lu", "3a", 0, 0, 0], ["Ta", "18f", 0.042, 0.1995, 0.5473], ["Cl", "18f", 0.0306, 0.2442, 0.9407], ["Cl", "18f", 0.0489, 0.2344, 0.389], ["Cl", "18f", 0.0524, 0.2462, 0.1674]], "relaxed_in": "r²SCAN+rVV10", "starting_structure": "a guess, made by putting other elements into another crystal's structure, and relaxing or resizing it with learned potentials"}, "ground_state": {"method": "r²SCAN+rVV10", "program": "dft", "energy_above_hull_meV_per_atom": 0, "band_gap_eV": 0.28, "band_gap_with_spin_orbit_eV": 0.27, "magnetic_order": "antiferromagnetic"}, "notes_on_the_results": {"notes": ["Spin–orbit coupling doesn't change the gap in r²SCAN+rVV10 on this structure, and so is taken not to change HSE06's.", "The coupling changes the ground state's gap by at most a third, and on average narrows its direct gaps by under a third of the least one, so the bands are taken not to be inverted by it.", "The remaining notes are on the crystal's structure and ground state.", "Each spin is spread over several atoms or lies between them. The spin density's absolute value adds up to 1.15 μB per formula unit, and the moments within atomic spheres, without their signs, to 0.57. The state that counts as parallel spins has a net moment of 1.00 μB per formula unit.", "The ground state's band edges weren't searched for again with spin–orbit coupling, so its gap with that may be too wide."]}, "run_times": {"this_property": ["HSE06 single point with band energies, 2 runs (50 atoms, 4 k-points, bands at 3 k-points, spin-polarised): 84 s to 2.8 min each on 32 vCPUs (Intel Xeon).", "PBEsol+U single point (50 atoms, 4 k-points, spin-polarised): 39 s on 4 vCPUs (Intel Xeon).", "HSE06 single point (50 atoms, 4 k-points, spin-polarised): 9.0 min on 32 vCPUs (Intel Xeon).", "Together these used 7.1 vCPU-hours."]}}